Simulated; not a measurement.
{"formula": "Co2SiP", "space_group": "P2_1/c", "property": "plasma frequency and Fermi velocity", "method": {"name": "r²SCAN", "program": "The DFT code and BoltzTraP2 26.3.1", "known_error": "In our tests on 28 metals, its plasma frequencies missed the measured ones by 13% in the median and were mostly too high, most of all in the magnets Fe and FeSn, at 1.7 and 2.6 times the measured."}, "notes": ["BoltzTraP2 interpolated the bands from 850 irreducible k-points. The sums over the Fermi surface are at 300 K, without spin–orbit coupling. The plasma frequency is Drude's, unscreened. All electrons are taken to have one mean free path λ, which isn't calculated. Correlations that make electrons heavier are left out."], "structure": {"cell": {"a": 6.472, "b": 5.597, "c": 4.991, "beta": 90.12}, "sites": [["Co", "4e", 0.1087, 0.2014, 0.4968], ["Co", "4e", 0.3575, 0.6982, 0.002], ["Si", "4e", 0.3798, 0.0892, 0.1871], ["P", "4e", 0.1301, 0.5678, 0.3151]], "relaxed_in": "r²SCAN", "starting_structure": "a guess, made by putting other elements into another crystal's structure, and relaxing or resizing it with learned potentials"}, "values": {"plasma_frequency_eV": 2.69, "rms_fermi_velocity_1e5_m_per_s": 4.32, "resistivity_times_mean_free_path_1e-16_ohm_m2": 31.0, "lowest_plasma_frequency_eV": 1.97, "highest_plasma_frequency_eV": 3.54, "resistivity_times_mean_free_path_along_best_axis_1e-16_ohm_m2": 19.4, "resistivity_times_mean_free_path_along_worst_axis_1e-16_ohm_m2": 52.9}, "ground_state": {"method": "r²SCAN", "program": "dft", "energy_above_hull_meV_per_atom": 0, "magnetic_order": "none"}, "notes_on_the_results": {"notes": ["The plasma frequency is 3.54 eV along a, 2.30 along b and 1.97 along c, with a root mean square of 2.69. On their own k-mesh, these sums have 0.17 states per eV and atom at the Fermi level.", "The resistivity times λ is 19.4 × 10⁻¹⁶ Ω m² along a, 38.0 along b and 52.9 along c, with a harmonic mean of 31.0.", "The remaining notes are on the crystal's structure and ground state.", "An estimate puts this formula's other structure higher. It rests on a stored DFT result in the DFT code's r²SCAN."]}, "run_times": {"this_property": ["r²SCAN single point with band energies, 5 runs (16 atoms, 252 k-points): from 14 s (bands at 124 k-points) to 34 s (bands at 850 k-points) on 16 vCPUs (AMD EPYC), summing to 2.0 min.", "BoltzTraP2, band interpolation and Boltzmann transport, 3 runs (16 atoms, 5 bands): from 3 s (124 irreducible k-points) to 6 s (850 irreducible k-points) on 4 vCPUs (AMD EPYC), summing to 12 s.", "Together these used 33 vCPU-minutes."]}}